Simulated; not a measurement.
{"property": "local vibrational modes of a defect", "host": "wurtzite GaN", "formula": "GaN", "defect": "B on a site of Ga paired with B on a site of Ga", "symbol": "B_Ga–B_Ga", "charge": "+1", "space_group_of_the_host": "P6_3mc", "series": ["Local modes of B on a site of Ga paired with another defect, in wurtzite GaN", "Local modes of B_Ga–B_Ga in wurtzite GaN, by charge", "Local modes of B_Ga–B_Ga(+1) across hosts"], "method": "Every value is calculated by DFT, and not measured, in the plane-wave PAW program VASP 6.6.1, and is in the meta-GGA r²SCAN unless it's under another method's name. The cell has 72 sites, on the lattice of r²SCAN in our DFT code, with one mean-value k-point, a cutoff of 500 eV and the PAW files B_GW, Ga_d_GW and N_GW_new. Its charge has a uniform background, and its forces no correction for that. Each run began with a rough one in PBEsol, from neutral atoms, whose mismatch in charge can set off a BRMIX warning there. The form and spin that it starts from were the lowest at this charge in HSE06, in a search of many sites, shapes and spins in our DFT code, on an earlier build, in which this charge is stable for some Fermi levels. That leaves out states whose carrier spreads into the host's bands. Such a search misses a lower form in about 4% of cases. r²SCAN relaxed that start, and moved each light atom (B#1 and B#2) by ±0.02 Å along three axes. The other force constants began as the perfect supercell's in r²SCAN, with guessed springs for new bonds. Those that a local mode needs were then calculated, by further moves along it, until at least 95% of it lay along calculated moves. That analysis is by our own code. To compare methods, the screened hybrid HSE06 and the GGAs PBEsol and RPBE were each set to relax the defect in that cell, and to move it there along the highest of those modes, up to three (only the highest of a degenerate set), allowing for a small change in their shape. All keep that one lattice. Each method's own would change its values. There is no dispersion term, spin–orbit coupling, temperature or zero-point expansion of the lattice.", "lab_check": "For modes of heavier atoms, r²SCAN passed a check against 45 measured lines in semiconductors, with none in an oxide. It found no mode for one. Its harmonic values of the rest were 2.0% off on average and 9% at worst, and its changes between defects in one host were 8% off, with the right sign in 269 of the 270 that were over 3%. HSE06 was about 2% off, and PBEsol and RPBE 3 to 4% too low. Over both H and heavier atoms, 45 isotope shifts were 4.6% off. Most of the measured lines were read in abstracts, reviews and tables, and no mode in a gap of the host's bands was among them.", "known_error": "In 95 defects in oxides, nitrides and other crystals with wide gaps, a cell of about twice this size changed local modes by 0.5% on average and 2.6% at most, but for one that relaxed otherwise. A 2×2×2 k-mesh changed those of about 120 defects by 0.2% on average and 3% at most. Harder PAW files at 950 eV changed 115 defects' modes by 0.5% on average and 7% at most. Moving every atom changed three defects' by at most 0.2%. A mode near a band's edge can count as local in one cell and not in another, and one can be missed if it's weakly localised, above all in a gap, or if it lies mostly on a displaced neighbour. Under 1,000 cm⁻¹ HSE06's values, which come from its forces, are now and then rough. ", "definitions": "A local mode here lies outside the perfect crystal's phonon bands (over 1% above their top, or in a gap and 2.5% clear of them), and has at least 30% of its kinetic energy on the light atoms and their neighbours. The defect's other atoms may have modes of their own, which are given apart, and only where they were calculated and lie over 2% above the bands. The point group is that of the atoms within about 3 Å of the defect, to 0.05 Å. Modes that it makes degenerate are given as one, at their mean, since the cell's shape and its k-points can split them, and can lower the point group too. Wavenumbers are harmonic unless they're called anharmonic, and are for each element's commonest isotope. Whether a mode shows in infrared absorption or Raman scattering isn't calculated. A light atom's force constants and own wavenumbers are with every other atom held, along its three principal axes, and aren't lines of a spectrum. Its quartiles are those of the wavenumbers among which its kinetic energy along that axis is shared once all atoms move. Inside the host's bands these are rough, since they rest mostly on the perfect crystal's force constants, and are no sharp lines. A small v is a vacancy.", "notes": ["It may have further local modes, whose calculation didn't settle."], "structure_in_r²SCAN": {"shape": "One B lies 0.53 Å from a 4-fold site of Ga, with 3 N at 1.52 to 1.53 Å. One B lies on a 4-fold site of Ga, with 4 N at 1.60 to 1.66 Å. Those two atoms are 3.71 Å apart.", "point_group": "C1", "atoms_Å": {"B#1": "0.000 0.000 0.000", "B#2": "3.702 -0.240 -0.172", "N#3": "0.354 1.316 -0.681", "N#4": "-0.956 -0.971 -0.681", "N#5": "0.343 -0.193 1.477", "N#6": "2.549 -1.152 -0.798", "N#7": "3.636 1.308 -0.728", "N#8": "5.035 -1.038 -0.720", "N#9": "3.630 -0.231 1.488", "Ga#10": "6.777 -0.227 -0.154"}, "largest_force_left_eV/Å": 0.006}, "electrons_in_r²SCAN": {"net_spin_μB": 1, "moments_in_the_atoms'_spheres_μB": {"N#6": 0.59, "N#8": 0.08}, "least_gap_within_one_spin_at_the_k_point_eV": 1.31, "energies_of_other_net_spins_above_it_unrelaxed_eV": {"3 μB": 3.44}}, "top_of_the_host's_phonon_bands_in_r²SCAN": "742 cm⁻¹, from the force constants of a perfect cell of 156 sites. Those lack the long-range field of the longest longitudinal optical waves, which may lie higher, or in a gap. Without that field a gap among the optical bands can also close, and a mode in it then isn't listed.", "local_modes": [{"r²SCAN_wavenumber_cm⁻¹": 941, "degeneracy": 1, "lies": "27% above the host's phonon bands", "shares_of_its_kinetic_energy": {"B#1": 0.68, "N#3": 0.14, "N#4": 0.12}, "moves_for_a_longest_of_1": {"B#1": "-0.48 -0.88 0.03", "N#3": "0.16 0.34 -0.14", "N#4": "0.19 0.30 0.12", "N#5": "0.07 0.13 -0.01"}, "changes_of_bonds_with_those_moves": {"B#1–N#3": 1.27, "B#1–N#4": -1.21}, "direction_of_B#1's_move": "88° from the c axis", "isotopes_in_r²SCAN": [{"change": "¹⁰B in place of ¹¹B at B#1 and B#2", "wavenumber_cm⁻¹": 973, "shift_cm⁻¹": 31.6}], "by_method_cm⁻¹": {"r²SCAN": 941, "HSE06": 965, "PBEsol": 942, "RPBE": 961}, "methods'_range_as_%_of_their_mean": 2.5}, {"r²SCAN_wavenumber_cm⁻¹": 927, "degeneracy": 1, "lies": "25% above the host's phonon bands", "shares_of_its_kinetic_energy": {"B#1": 0.68, "N#5": 0.13, "N#4": 0.08, "N#3": 0.07}, "moves_for_a_longest_of_1": {"B#1": "-0.29 0.12 -0.95", "N#3": "-0.01 -0.15 0.24", "N#4": "0.14 0.10 0.25", "N#5": "0.09 -0.05 0.37"}, "changes_of_bonds_with_those_moves": {"B#1–N#3": -0.7, "B#1–N#4": -0.79, "B#1–N#5": 1.38}, "direction_of_B#1's_move": "18° from the c axis", "isotopes_in_r²SCAN": [{"change": "¹⁰B in place of ¹¹B at B#1 and B#2", "wavenumber_cm⁻¹": 958, "shift_cm⁻¹": 31.1}], "by_method_cm⁻¹": {"r²SCAN": 927, "HSE06": 948, "PBEsol": 929, "RPBE": 946}, "methods'_range_as_%_of_their_mean": 2.3}, {"r²SCAN_wavenumber_cm⁻¹": 811, "degeneracy": 1, "lies": "9% above the host's phonon bands", "motion": "It's mostly a motion of other atoms, with under a tenth of its kinetic energy on B#1 and B#2.", "shares_of_its_kinetic_energy": {"N#5": 0.28, "N#4": 0.27, "N#3": 0.25, "B#2": 0.09}, "moves_for_a_longest_of_1": {"B#1": "0.05 0.01 -0.13", "B#2": "-0.43 -0.40 -0.23", "N#3": "0.30 0.79 -0.43", "N#4": "-0.56 -0.66 -0.44", "N#5": "0.24 -0.15 0.96", "N#6": "0.16 0.13 0.09", "N#7": "0.14 0.05 0.08", "N#8": "0.08 0.14 0.12", "N#9": "0.15 0.14 -0.01"}, "changes_of_bonds_with_those_moves": {"B#1–N#3": 0.86, "B#1–N#4": 0.95, "B#1–N#5": 1.11, "B#2–N#6": -0.86, "B#2–N#7": 0.3, "B#2–N#9": 0.2}, "isotopes_in_r²SCAN": [{"change": "¹⁰B in place of ¹¹B at B#1 and B#2", "no_value": "It then mixes with other modes, or no longer counts as local."}], "by_method_cm⁻¹": {"r²SCAN": 811, "HSE06": 825, "PBEsol": 799, "RPBE": 811}, "methods'_range_as_%_of_their_mean": 3.2}, {"r²SCAN_wavenumber_cm⁻¹": 800, "degeneracy": 1, "lies": "8% above the host's phonon bands", "shares_of_its_kinetic_energy": {"B#2": 0.47, "N#6": 0.1, "N#9": 0.07, "N#8": 0.07, "N#3": 0.06, "N#5": 0.05, "N#7": 0.04, "N#4": 0.04}, "moves_for_a_longest_of_1": {"B#1": "-0.11 0.01 0.00", "B#2": "0.65 0.66 0.38", "N#3": "0.12 0.23 -0.16", "N#4": "-0.11 -0.20 -0.14", "N#5": "0.10 -0.08 0.27", "N#6": "-0.24 -0.29 -0.17", "N#7": "-0.19 -0.01 -0.18", "N#8": "-0.09 -0.26 -0.17", "N#9": "-0.24 -0.22 0.08"}, "changes_of_bonds_with_those_moves": {"B#1–N#3": 0.31, "B#1–N#4": 0.19, "B#1–N#5": 0.32, "B#2–N#6": 1.4, "B#2–N#7": -0.4, "B#2–N#9": -0.26}, "direction_of_B#2's_move": "68° from the c axis", "isotopes_in_r²SCAN": [{"change": "¹⁰B in place of ¹¹B at B#1 and B#2", "wavenumber_cm⁻¹": 826, "shift_cm⁻¹": 26.1}]}, {"r²SCAN_wavenumber_cm⁻¹": 762, "degeneracy": 1, "lies": "3% above the host's phonon bands, but so near them that the longest longitudinal optical waves, which the cell lacks, may reach it", "shares_of_its_kinetic_energy": {"B#2": 0.41, "N#6": 0.11, "N#8": 0.1, "N#7": 0.05, "N#9": 0.04}, "moves_for_a_longest_of_1": {"B#1": "0.02 0.07 -0.08", "B#2": "0.05 -0.57 0.82", "N#3": "0.05 -0.02 0.03", "N#4": "0.03 -0.05 0.04", "N#5": "-0.08 0.01 0.02", "N#6": "-0.02 0.23 -0.40", "N#7": "0.02 0.03 -0.32", "N#8": "0.01 0.20 -0.40", "N#9": "-0.05 0.29 0.00"}, "changes_of_bonds_with_those_moves": {"B#1–N#3": -0.11, "B#2–N#7": 0.95, "B#2–N#9": -0.82}, "direction_of_B#2's_move": "35° from the c axis", "isotopes_in_r²SCAN": [{"change": "¹⁰B in place of ¹¹B at B#1 and B#2", "wavenumber_cm⁻¹": 779, "shift_cm⁻¹": 16.7}]}, {"r²SCAN_wavenumber_cm⁻¹": 750, "degeneracy": 1, "lies": "1% above the host's phonon bands, but so near them that the longest longitudinal optical waves, which the cell lacks, may reach it", "shares_of_its_kinetic_energy": {"B#1": 0.48, "N#5": 0.12, "N#3": 0.1, "N#4": 0.09, "B#2": 0.03, "N#9": 0.02, "N#6": 0.02}, "moves_for_a_longest_of_1": {"B#1": "0.82 -0.48 -0.30", "B#2": "-0.17 0.15 0.10", "N#3": "-0.35 0.18 0.08", "N#4": "-0.30 0.21 0.12", "N#5": "-0.39 0.16 0.17", "N#6": "-0.03 -0.15 -0.10", "N#7": "0.09 0.09 -0.11", "N#8": "0.14 -0.06 -0.05", "N#9": "0.11 -0.07 0.14"}, "changes_of_bonds_with_those_moves": {"B#1–N#3": 0.13, "B#2–N#6": 0.15, "B#2–N#8": 0.41}, "direction_of_B#1's_move": "73° from the c axis", "isotopes_in_r²SCAN": [{"change": "¹⁰B in place of ¹¹B at B#1 and B#2", "wavenumber_cm⁻¹": 770, "shift_cm⁻¹": 20.4}]}, {"r²SCAN_wavenumber_cm⁻¹": 488, "degeneracy": 1, "lies": "in the gap between the host's phonon bands, from 342 to 538 cm⁻¹", "shares_of_its_kinetic_energy": {"N#6": 0.2, "N#7": 0.18, "B#2": 0.16, "N#8": 0.15, "N#9": 0.14}, "moves_for_a_longest_of_1": {"B#1": "-0.14 0.00 0.00", "B#2": "0.84 -0.44 -0.30", "N#3": "-0.09 0.02 0.03", "N#4": "-0.28 0.09 0.05", "N#6": "-0.67 0.65 0.35", "N#7": "0.89 -0.27 -0.18", "N#8": "0.52 -0.61 -0.34", "N#9": "0.71 -0.37 -0.26", "Ga#10": "-0.06 0.01 0.01"}, "changes_of_bonds_with_those_moves": {"B#2–N#6": 0.22, "B#2–N#7": 0.12, "B#2–N#8": -0.17}, "isotopes_in_r²SCAN": [{"change": "¹⁰B in place of ¹¹B at B#1 and B#2", "wavenumber_cm⁻¹": 492, "shift_cm⁻¹": 3.4}]}, {"r²SCAN_wavenumber_cm⁻¹": 450, "degeneracy": 1, "lies": "in the gap between the host's phonon bands, from 342 to 538 cm⁻¹", "shares_of_its_kinetic_energy": {"B#2": 0.21, "N#7": 0.17, "N#9": 0.14, "N#6": 0.13, "N#8": 0.12}, "moves_for_a_longest_of_1": {"B#1": "0.01 0.09 0.01", "B#2": "0.06 0.62 -0.78", "N#3": "0.18 0.02 -0.03", "N#4": "0.01 0.13 -0.04", "N#5": "-0.14 0.09 0.04", "N#6": "0.05 0.44 -0.54", "N#7": "0.06 0.59 -0.53", "N#8": "0.04 0.46 -0.49", "N#9": "-0.02 0.34 -0.63"}, "changes_of_bonds_with_those_moves": {"B#2–N#7": -0.11, "B#2–N#9": 0.15}, "direction_of_B#2's_move": "38° from the c axis", "isotopes_in_r²SCAN": [{"change": "¹⁰B in place of ¹¹B at B#1 and B#2", "wavenumber_cm⁻¹": 454, "shift_cm⁻¹": 4.2}]}, {"r²SCAN_wavenumber_cm⁻¹": 442, "degeneracy": 1, "lies": "in the gap between the host's phonon bands, from 342 to 538 cm⁻¹", "shares_of_its_kinetic_energy": {"N#6": 0.21, "B#2": 0.18, "N#9": 0.12, "N#7": 0.12, "N#8": 0.1, "N#4": 0.03}, "moves_for_a_longest_of_1": {"B#1": "0.28 -0.12 -0.06", "B#2": "-0.46 -0.67 -0.58", "N#3": "0.12 -0.04 -0.04", "N#4": "0.30 -0.13 -0.08", "N#5": "0.19 -0.07 -0.03", "N#6": "-0.50 -0.61 -0.52", "N#7": "-0.31 -0.53 -0.37", "N#8": "-0.26 -0.47 -0.38", "N#9": "-0.20 -0.44 -0.54", "Ga#10": "0.08 0.04 0.03"}, "isotopes_in_r²SCAN": [{"change": "¹⁰B in place of ¹¹B at B#1 and B#2", "wavenumber_cm⁻¹": 446, "shift_cm⁻¹": 4.0}]}, {"r²SCAN_wavenumber_cm⁻¹": 421, "degeneracy": 1, "lies": "in the gap between the host's phonon bands, from 342 to 538 cm⁻¹", "shares_of_its_kinetic_energy": {"N#4": 0.26, "N#3": 0.23, "B#1": 0.19, "N#5": 0.12}, "moves_for_a_longest_of_1": {"B#1": "-0.62 -0.72 0.16", "B#2": "-0.08 0.02 -0.11", "N#3": "-0.41 -0.86 0.11", "N#4": "-0.72 -0.68 0.12", "N#5": "-0.44 -0.53 0.11", "N#6": "0.01 -0.06 -0.11", "N#7": "-0.07 0.05 -0.08", "N#8": "-0.03 0.06 -0.02", "N#9": "-0.10 0.04 -0.11"}, "isotopes_in_r²SCAN": [{"change": "¹⁰B in place of ¹¹B at B#1 and B#2", "wavenumber_cm⁻¹": 425, "shift_cm⁻¹": 3.5}]}, {"r²SCAN_wavenumber_cm⁻¹": 421, "degeneracy": 1, "lies": "in the gap between the host's phonon bands, from 342 to 538 cm⁻¹", "shares_of_its_kinetic_energy": {"B#1": 0.24, "N#5": 0.18, "N#4": 0.17, "N#3": 0.17}, "moves_for_a_longest_of_1": {"B#1": "0.48 -0.50 -0.72", "B#2": "0.11 0.16 0.12", "N#3": "0.31 -0.36 -0.56", "N#4": "0.27 -0.41 -0.57", "N#5": "0.32 -0.37 -0.60", "N#6": "0.05 0.16 0.11", "N#7": "0.13 0.12 0.07", "N#8": "0.07 0.05 -0.02", "N#9": "0.13 0.08 0.10"}, "direction_of_B#1's_move": "44° from the c axis", "isotopes_in_r²SCAN": [{"change": "¹⁰B in place of ¹¹B at B#1 and B#2", "wavenumber_cm⁻¹": 425, "shift_cm⁻¹": 4.9}]}, {"r²SCAN_wavenumber_cm⁻¹": 404, "degeneracy": 1, "lies": "in the gap between the host's phonon bands, from 342 to 538 cm⁻¹", "shares_of_its_kinetic_energy": {"N#5": 0.24, "B#1": 0.2, "N#4": 0.18, "N#3": 0.17}, "moves_for_a_longest_of_1": {"B#1": "0.67 -0.42 0.62", "B#2": "0.10 0.15 0.04", "N#3": "0.46 -0.40 0.55", "N#4": "0.57 -0.27 0.55", "N#5": "0.57 -0.35 0.72", "N#6": "-0.01 0.17 0.07", "N#7": "0.15 0.12 -0.01", "N#8": "0.04 0.02 0.03", "N#9": "0.12 0.05 0.02"}, "isotopes_in_r²SCAN": [{"change": "¹⁰B in place of ¹¹B at B#1 and B#2", "wavenumber_cm⁻¹": 408, "shift_cm⁻¹": 3.7}]}, {"r²SCAN_wavenumber_cm⁻¹": 365, "degeneracy": 1, "lies": "in the gap between the host's phonon bands, from 342 to 538 cm⁻¹", "motion": "It's mostly a motion of other atoms, with under a tenth of its kinetic energy on B#1 and B#2.", "shares_of_its_kinetic_energy": {"N#6": 0.54, "B#2": 0.09, "N#8": 0.09, "Ga#10": 0.07}, "moves_for_a_longest_of_1": {"B#2": "-0.42 0.15 0.10", "N#3": "-0.05 0.03 0.00", "N#4": "-0.05 0.01 0.00", "N#6": "-0.87 0.42 0.27", "N#7": "-0.09 0.09 0.03", "N#8": "-0.40 0.02 0.01", "N#9": "-0.08 0.06 0.08", "Ga#10": "0.15 0.04 0.02"}, "changes_of_bonds_with_those_moves": {"B#2–N#6": 0.11, "B#2–N#8": 0.11}, "isotopes_in_r²SCAN": [{"change": "¹⁰B in place of ¹¹B at B#1 and B#2", "wavenumber_cm⁻¹": 367, "shift_cm⁻¹": 1.4}, {"change": "¹⁵N in place of ¹⁴N at N#6", "wavenumber_cm⁻¹": 359, "shift_cm⁻¹": -6.7}]}], "light_atoms_in_r²SCAN": [{"atom": "B#1", "neighbours_Å": {"N#3": 1.523, "N#4": 1.523, "N#5": 1.528}, "principal_axes": [{"axis": "0.48 0.87 -0.01", "force_constant_eV/Å²": 27.1, "own_wavenumber_cm⁻¹": 818, "quartiles_cm⁻¹": [530, 940, 940]}, {"axis": "-0.29 0.15 -0.95", "force_constant_eV/Å²": 26.3, "own_wavenumber_cm⁻¹": 806, "quartiles_cm⁻¹": [540, 930, 930]}, {"axis": "0.83 -0.46 -0.32", "force_constant_eV/Å²": 17.0, "own_wavenumber_cm⁻¹": 647, "quartiles_cm⁻¹": [420, 730, 750]}]}, {"atom": "B#2", "neighbours_Å": {"N#6": 1.598, "N#7": 1.646, "N#8": 1.647, "N#9": 1.662}, "principal_axes": [{"axis": "-0.69 -0.65 -0.33", "force_constant_eV/Å²": 19.7, "own_wavenumber_cm⁻¹": 697, "quartiles_cm⁻¹": [570, 800, 800]}, {"axis": "0.17 -0.59 0.79", "force_constant_eV/Å²": 16.5, "own_wavenumber_cm⁻¹": 638, "quartiles_cm⁻¹": [450, 650, 760]}, {"axis": "-0.70 0.49 0.52", "force_constant_eV/Å²": 14.5, "own_wavenumber_cm⁻¹": 599, "quartiles_cm⁻¹": [490, 600, 730]}]}], "bonds_by_method_Å": {"mean from B#1 to N#3, N#4 and N#5": {"r²SCAN": 1.525, "HSE06": 1.524, "PBEsol": 1.528, "RPBE": 1.522}, "mean from B#2 to N#6, N#7 and N#8": {"r²SCAN": 1.63, "HSE06": 1.629, "PBEsol": 1.627, "RPBE": 1.623}}, "host_crystal": {"primitive_cell_Å": ["3.1839 0.0000 0.0000", "-1.5920 2.7574 0.0000", "0.0000 0.0000 5.1846"], "supercell_matrices": {"72 sites": [[-2, 1, 1], [2, -1, 1], [3, 3, 1]]}}, "run_times": ["r²SCAN relaxation, force constants and local modes, in VASP, in the small cell (72 atoms): 10,849 s on 16 vCPUs (Intel Xeon).", "HSE06 relaxation and displacements, in VASP, in the small cell (72 atoms): 5,951 s on 32 vCPUs (AMD EPYC).", "PBEsol relaxation and displacements, in VASP, in the small cell (72 atoms): 1,080 s on 16 vCPUs (AMD EPYC).", "RPBE relaxation and displacements, in VASP, in the small cell (72 atoms): 1,222 s on 16 vCPUs (AMD EPYC).", "r²SCAN single point at another spin, in VASP, in the small cell (72 atoms): 142 s on 16 vCPUs (AMD EPYC)."]}